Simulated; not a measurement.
{"formula": "BaTa2O6", "space_group": "Pbam", "property": "Bader charges", "method": {"name": "r²SCAN, with Bader's analysis of the density", "program": "our DFT code", "known_error": "In our tests on over 100 crystals, our DFT code's and VASP's mean charges of an element differed by 0.01 e in the median, and by about 0.3 e at most, in perchlorates, where our DFT code's match a calculation with all the electrons."}, "notes": ["A Bader charge is not an oxidation state: in a salt it's usually smaller, and in an alloy it also counts how the atoms share the space.", "Our own script averages the atoms' charges, and gives any maximum of the density on a bond between two like atoms of a non-metal or metalloid to those atoms.", "The values leave out spin–orbit coupling.", "The remaining notes are on the crystal's structure and ground state.", "In a wide-gap oxide of Ti, V, Nb, Ta, Mo or W, the gap in r²SCAN is typically 0 to 15% below the measured edge of absorption, by our tests."], "values": {"mean_charges_e": {"Ba": 1.67, "Ta": 3.03, "O": -1.29}, "mean_basin_volumes_Å3": {"Ba": 23.1, "Ta": 9.2, "O": 13.9}}, "structure": {"cell": {"a": 6.096, "b": 10.451, "c": 3.916}, "sites": [["Ba", "2a", 0, 0, 0], ["Ta", "4h", 0.0513, 0.3503, 0.5], ["O", "4g", 0.086, 0.3474, 0], ["O", "4h", 0.1186, 0.8026, 0.5], ["O", "4h", 0.196, 0.5359, 0.5]], "relaxed_in": "r²SCAN", "starting_structure": "a guess, made by putting other elements into another crystal's structure, and relaxing or resizing it with learned potentials"}, "ground_state": {"method": "r²SCAN", "program": "our DFT code", "energy_above_hull_meV_per_atom": 0, "magnetic_order": "none"}, "run_times": {"this_property": ["Our DFT code, r²SCAN single point with Bader charges (18 atoms, 144 k-points): 30 s on 4 vCPUs (Intel Xeon)."]}}